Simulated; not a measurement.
{"reaction": "Ti(CH3)2Cp2 + O → Ti(CH2)(CH3)Cp2 + OH", "what": "Abstraction in the gas: O takes H from C.", "abbreviations": {"Cp": "cyclopentadienyl, C5H5"}, "about": "One reaction of two uncharged molecules in the gas. The first is a precursor for atomic layer or chemical vapour deposition, a fragment of one or the product of its earlier exchanges, and the other a co-reactant, etchant, by-product or radical that it may meet. Such reactions run where doses overlap, and are only analogues of those on a surface. The reaction was listed by rule, so the same pair may react faster in another way, and its molecules may never have been made. Each is taken as a monomer, though some, such as BH3 and many of Al's, dimerise. Formulas show which atoms are joined, and no multiple bonds.", "method": {"program": "PySCF 2.15.1, in Gaussian basis sets with density fitting. Elements beyond Kr have scalar-relativistic core potentials, and lighter ones no relativity.", "search": "The learned potential OrbMol-v2 searched each molecule's shapes, conformers and spins. It sought the path from random guesses with the bonds half made, and by drawing the free molecules together, and followed each saddle down on both sides. Isomers of one complex are taken to interconvert freely.", "structures": "The lowest few forms of each molecule and the lowest path's saddles were relaxed in ωB97X-D3(BJ), in def2-TZVP with def2-SVP on C and H. So were that path's intermediates, and the reactants' complex and the deepest one where the potential binds them by over 34 kJ/mol, in one whole spin. That functional also gave the harmonic vibrations (by finite differences), the dipoles, the Mayer bond orders and the Hirshfeld charges, whose free atoms are spherical, spin-restricted Hartree–Fock ones.", "energies": "Single points on those structures in def2-TZVPD, with no counterpoise correction. ωB97M-V is the main method, and each molecule has the spin that is lowest in it. Open shells are unrestricted, and so is a singlet saddle, pair's complex or molecule with a partly filled d shell, where ωB97X-D3(BJ) finds that lower. Those states were tested for stability only in that functional, from which the others start. The d⁰ molecules of Cr, Ru and Os were tested too, unless a doubt says otherwise, but are taken as open shells only where all four functionals prefer that by 8 kJ/mol or more, since exact exchange favours it. Other singlet molecules are restricted and untested. r²SCAN has no exact exchange, and usually puts barriers too low. Spin–orbit coupling is left out, but for the levels of free O, OH and halogen atoms, which are from separate first-order PBE0 runs in our DFT code.", "thermal_terms": "Ideal gases at 1 bar, of rigid rotors with unscaled harmonic vibrations, each in one conformer. The entropy of modes under about 100 cm⁻¹ is damped by Grimme's formula. All the methods share these terms.", "rates": "Transition-state theory from the free reactants over each saddle, with Eckart's tunnelling. That is in series with their meeting, as hard spheres 5 Å across, and with the products' parting, by detailed balance with such a meeting (or for a single product, with its falling apart at kT/h). They're forward rates, in the limit of high pressure, with any complex in a steady state. An error of 10 kJ/mol changes one eightfold at 300 °C. The shared entropies' error can be tenfold too, and isn't in the spread."}, "known_errors": ["Against measurements on small molecules, ωB97M-V missed three of our five marks. Its reaction enthalpies are off by 7 kJ/mol on average (8%) in 27 cases with no transition metal, which passed, and by 20 (24%) in 14 with one, which missed. Its 16 rates of abstraction are off threefold on average, which passed. Its 12 other rates are off twentyfold, and their changes between like cases by 106%, which missed. The worst are its only two of transition metals: Ti(NMe2)4 with NH3 is ten million times too slow, for no known reason, and Fe(CO)4 with H2, which changes spin, 20,000 times too fast. Its 20 activation energies are off by 7 kJ/mol (42%), which missed. In that order CCSD(T), which lacks that Ti case, is off by 6%, 16%, elevenfold, eightfold and 21%. Four more cases have no calculated rate. Nearly all the rates are of silanes and germanes, and none is of Mo, W, Ru, Rh or Ir, nor of an exchange between centres, a silylation, an addition to an oxo or a transfer of O.", "In 47 random cases with a rate, most of them small, a separate search from other random starts gave one over ten times higher in 1 (2%), by 300,000 times, and over ten times lower in 2.", "DFT refines only the potential's lowest saddle for a stage, unless that fails. "], "molecules": {"Ti(CH3)2Cp2": {"spin": "singlet", "reacting_bonds": ["C–H 1.10 Å, order 0.91"], "dipole_D": 1.65, "symmetry_number": 2}, "O": {"spin": "triplet", "dipole_D": 0.0, "symmetry_number": 1}, "Ti(CH2)(CH3)Cp2": {"spin": "doublet", "dipole_D": 1.47, "symmetry_number": 1}, "OH": {"spin": "doublet", "reacting_bonds": ["O–H 0.98 Å, order 0.99"], "charges_e": ["O -0.17"], "dipole_D": 1.75, "symmetry_number": 1}}, "reaction_enthalpy_at_298_K_kJ_mol": {"ωB97M-V": -25.1, "PW6B95-D3(BJ)": -26.5, "PBE0-D3(BJ)": -32.7, "r²SCAN-D4": -49.8, "range": "24.7 kJ/mol, 74% of their mean size", "signs": "agree"}, "of_which_zero_point_kJ_mol": -11.9, "reaction_entropy_at_298_K_J_mol_K": 30.6, "ωB97M-V_reaction_free_energy_at_1_bar_kJ_mol": {"100 °C": -36.6, "200 °C": -39.9, "300 °C": -43.3, "400 °C": -46.8}, "paths": [{"whole_spin": "triplet", "tries": 260, "path": "The lowest found. A lower one may exist.", "stages": [{"saddle_between": "the reactants' complex and the products' complex, by descents in DFT", "imaginary_mode_cm-1": "508i", "enthalpy_over_the_free_reactants_at_298_K_kJ_mol": {"ωB97M-V": -7.1, "PW6B95-D3(BJ)": -19.0, "PBE0-D3(BJ)": -25.5, "r²SCAN-D4": -47.7, "range": "40.6 kJ/mol, 164% of their mean size", "signs": "agree"}, "of_which_zero_point_kJ_mol": -11.9, "entropy_at_298_K_J_mol_K": -118.3, "parting": ["C–H 1.21 Å, order 0.64"], "forming": ["O–H 1.36 Å, order 0.35"], "other_bonds_between_the_two": ["C–O 2.56 Å, order 0.12"], "charge_on_the_first_reactants_atoms_e": 0.14, "spin_on_them": 0.47, "structure_Å": "Ti 0.00 0.00 0.00; C -0.66 -1.32 1.55; H -1.54 -0.90 2.07; H 0.13 -1.48 2.30; H -0.94 -2.30 1.14; C -1.93 -0.25 -0.92; H -2.79 0.14 -0.36; H -1.82 0.47 -1.89; H -2.17 -1.24 -1.34; C 1.42 -1.89 -0.24; H 1.51 -2.61 0.57; C 2.20 -0.72 -0.40; H 3.01 -0.40 0.25; C 1.76 -0.06 -1.58; H 2.17 0.86 -1.99; C 0.70 -0.81 -2.13; H 0.12 -0.55 -3.01; C 0.49 -1.94 -1.30; H -0.28 -2.70 -1.43; C -1.04 1.65 1.39; H -1.97 1.41 1.89; C -0.92 2.21 0.10; H -1.73 2.48 -0.57; C 0.46 2.30 -0.21; H 0.88 2.69 -1.14; C 1.19 1.82 0.91; H 2.28 1.78 0.99; C 0.26 1.42 1.89; H 0.50 0.98 2.86; O -1.85 1.26 -2.99"}], "lowest_complexes_found": [{"what": "the products' complex", "enthalpy_over_the_free_reactants_at_298_K_kJ_mol": {"ωB97M-V": -43.9, "PW6B95-D3(BJ)": -46.2, "PBE0-D3(BJ)": -53.6, "r²SCAN-D4": -72.3, "range": "28.4 kJ/mol, 53% of their mean size", "signs": "agree"}, "entropy_at_298_K_J_mol_K": -99.4, "parting": ["C–H 2.06 Å, order 0.11"], "forming": ["O–H 0.99 Å, order 0.90"], "charge_on_the_first_reactants_atoms_e": 0.19, "spin_on_them": 1.01}, {"what": "the reactants' complex", "enthalpy_over_the_free_reactants_at_298_K_kJ_mol": {"ωB97M-V": -7.2, "PW6B95-D3(BJ)": -11.5, "PBE0-D3(BJ)": -7.2, "r²SCAN-D4": -12.1, "range": "4.9 kJ/mol, 52% of their mean size", "signs": "agree"}, "entropy_at_298_K_J_mol_K": -106.9, "parting": ["C–H 1.10 Å, order 0.93"], "forming": ["O–H 2.49 Å, order 0.00"], "charge_on_the_first_reactants_atoms_e": -0.04, "spin_on_them": 0.05}]}], "rates": {"°C": [100, 200, 300, 400], "log10_rate_constant_cm3_per_molecule_and_s": {"ωB97M-V": [-11.7, -11.8, -11.8, -11.8], "PW6B95-D3(BJ)": [-10.1, -10.5, -10.7, -10.9], "PBE0-D3(BJ)": [-9.5, -9.8, -10.2, -10.4], "r²SCAN-D4": [-9.2, -9.2, -9.2, -9.2], "range": [2.5, 2.6, 2.6, 2.6]}, "ωB97M-V_log10_chance_per_collision": [-2.4, -2.6, -2.6, -2.7], "ωB97M-V_limited_at_300_°C_by": "a saddle", "ωB97M-V_tunnelling_factor_at_the_highest_saddle": [1.0, 1.0, 1.0, 1.0]}, "run_times": ["search over shapes, conformers and spins, with the learned potential OrbMol-v2, 2 runs (28 to 29 atoms): 190 to 235 s each on 16 vCPUs (AMD EPYC).", "ωB97X-D3(BJ) relaxations and vibrations, and single points in four functionals, in PySCF, 2 runs (28 to 29 atoms): 4,002 to 6,202 s each on 8 vCPUs (AMD EPYC).", "ωB97X-D3(BJ) relaxations and vibrations, and single points in four functionals, in PySCF, 2 runs (1 to 2 atoms): 5 to 7 s each on 4 vCPUs (AMD EPYC).", "search over shapes, conformers and spins, with the learned potential OrbMol-v2 (2 atoms): 9 s on 4 vCPUs (Intel Xeon).", "search for a reaction's path, with the learned potential OrbMol-v2, 2 runs (30 atoms): 1,644 to 2,029 s each on 16 vCPUs (AMD EPYC).", "ωB97X-D3(BJ) saddle search and vibrations, and single points in four functionals, in PySCF (30 atoms): 19,420 s on 16 vCPUs (AMD EPYC).", "ωB97X-D3(BJ) relaxation of a complex, its vibrations, and single points in four functionals, in PySCF, 2 runs (30 atoms): 6,016 to 11,645 s each on 16 vCPUs (AMD EPYC)."]}